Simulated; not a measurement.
{"film": "amorphous In–Ga–Zn oxide (In:Ga:Zn = 3:1:2)", "defect": "an oxygen vacancy", "series": "Oxygen vacancies in amorphous In–Ga–Zn oxide (In:Ga:Zn = 3:1:2), from site to site", "method": "Plane-wave PAW DFT in our DFT code, at the one k-point (¼, ¼, ¼) and at the film's own fixed lattice. r²SCAN found the structures, with the middle of a smooth cutoff at 330 eV in the searches and then at 540 eV. HSE06, DD-PBE0 and HISS are single points at those structures, at 510 eV. DD-PBE0 has 1/ε∞ = 0.26 of exact exchange, by the film's calculated ε∞, and HISS is a double range-separated hybrid. An even number of electrons was relaxed without spin, and then tested for a lower magnetic state in r²SCAN, but in the hybrids only at saddles with a narrow gap. \"HSE06, relaxed\" is no single point, but has each structure converged again in HSE06. At each charge DFT relaxed starting structures about the site, and for a full shell that stayed there a learned potential proposed more. The lowest form at the site was taken, which needn't be the lowest in the cell. Where hops were searched, it then settled, step by step, into any lower minimum that it reaches with its electrons kept, either over less than 0.2 eV or, if that minimum is no hop away, by a way no higher than its lowest hop. Values are for the settled form unless they say otherwise. A vacancy lies at that O site of the perfect film which is left over when all O are matched to those by the least movement, so it can move while trapped electrons stay on some of the same metals. An ionised one often settles at another site, and its main level then includes that move. Annealing, which wasn't done, would let an ionised one find lower sites and the glass close up further about it, and so raise its levels. A hop moves an O or H by over 1.5 Å to another site, or changes what an H is bonded to. It keeps any trapped electrons at every minimum and saddle on its way, and in r²SCAN has a barrier back of at least 0.15 eV. Its barrier is r²SCAN's highest saddle over the start, with no zero-point energy or correction for images. Where it has several, those within 0.1 eV of that one were tested too, and some lower ones, as where its prefactor is large. Its rate adds the waiting time over any of them that lengthens the wait by a quarter or more in some method. An untested one may still be the slowest. A rate is along that one way, and counts no time in any minimum but the start. A hop's end may fall further. A single hop may be undone, so these aren't the activation energies of diffusion. Climbing-image nudged elastic bands (NEBs) ran towards the likeliest neighbouring minima. A saddle was sought at each hump, and any that converged was relaxed down both sides, until saddles, or NEBs with no hump, joined the two ends, or a few rounds had run. The lowest hops found are given, with each sort of end in turn. Rates are from harmonic transition-state theory with quantum modes and no thermal expansion, times Skodje and Truhlar's tunnelling factor for a parabolic barrier. A prefactor is one saddle's rate divided by exp(−barrier/kT), so it includes the zero-point energy, which the barrier leaves out. Every method's rate has r²SCAN's prefactor, in which any other mode within 15 cm⁻¹ of zero counts as 15. The modes are the whole cell's, at the lower cutoff. Structures and charges are r²SCAN's. In, Ga and Zn count as bonded to O within 2.65, 2.35 and 2.5 Å, and to H within 2.45, 2.2 and 2.25. A bond to O is broken or made if it passes that by 0.15 Å on both sides. Coordinates are in Å from the O, the vacant site, the H or the middle of two H.", "film's_making": "The film is modelled by 7 cubic, periodic and stoichiometric cells of 168 atoms, with no surface and no hydrogen of their own. A learned potential cooled each from a melt, at 10 K/ps from 1,900 to 700 K, at no pressure. 1 more of this film's cells was dropped for beginning to crystallise. r²SCAN relaxed the cells to zero pressure, though a cube keeps a shear stress of about 1 GPa, and aged them: it put a vacancy (neutral, and +2) or a proton at each O, or a hydride beside each metal atom, relaxed, undid that and relaxed again, and kept any form that was over 0.04 eV lower with no O–O or metal–metal bond. A wider search can still find lower ones. A sputtered or ALD film isn't made so, and its structure may differ.", "known_errors": "At 34 sites r²SCAN's search was repeated with twice the effort and another seed. Of their 50 lowest barriers, 37 stayed within 0.05 eV. The rest moved by a median of 24%, and three several-fold, mostly as the defect began in another form. At the full cutoff and with opposite finite differences, 12 hops' r²SCAN prefactors moved by 0.08 of a decade (root mean square; 20%), but the harmonic approximation itself wasn't tested. Converged again in cells eight times as large, in r²SCAN at the lower cutoff, 61 barriers moved by 0.10 eV (root mean square; 12% of their mean), and most where the defect rearranges the film widely. Nine more had saddles whose filled level lay over r²SCAN's conduction edge or within 0.3 eV of it, and at least four of those ionised. Even with their electrons kept at the defect, the nine fell by 25% on average (17% in HSE06 at those structures), and two by over 75%. At the same structures, 31 r²SCAN barriers differed in VASP by 0.05 eV (root mean square; 6%). Against the RPA at the same structures, 36 barriers of defects with H were on average 12% lower in r²SCAN, and 7 to 8% in HSE06 and DD-PBE0, while HISS's scattered by 12%. For 24 of bare vacancies, the root mean square difference was 5% in HSE06 and DD-PBE0, 10% in r²SCAN and 14% in HISS. ", "lab_check": "We found no measured barrier or rate that is known to be this defect's, so these values are unchecked. Models of films' anneals and transistors' drift that were built on like calculations have missed their tests against measurements.", "cell": {"atoms": "In36 Ga12 Zn24 O96", "side_Å": 13.04, "film's_density_g/cm³": 6.19}, "site": "cell 3, site 132 (InGaZn2), an O that was chosen at random, apart from its cell's others, but its defect then led to a lower form of the cell, in which it needn't be a typical one", "charges": [{"charge": "+2", "start": {"vacant_O_site_in_the_perfect_film": {"its_metals_(and_how_many_O_each_has)": "Ga at 1.90 Å (4 O), Zn at 2.00 Å (4 O), Zn at 2.08 Å (4 O), In at 2.35 Å (6 O)", "Bader_charge_e": -1.32, "electron's_potential_energy_over_the_mean_at_O_eV": -0.21}}, "search": "12 relaxations at neighbouring places, 26 NEBs and 22 saddles", "hops": [{"hop": "the vacancy moves", "saddles_on_the_way": 4, "at_the_highest": "a rearrangement on the way", "film's_change": {"furthest_move": "O by 3.12 Å", "move_over_0.5_Å": "9 O, 4 Zn, 3 In and 1 Ga", "bonds_broken": "3 In–O, 1 Ga–O and 7 Zn–O", "bonds_made": "3 In–O, 1 Ga–O and 7 Zn–O"}, "saddle": {"its_unstable_mode_moves_most": "Zn", "moving_O's_metals": "Zn at 1.83 Å (3 O), Zn at 1.94 Å (4 O), In at 2.21 Å (6 O)", "atoms_within_3.5_Å_of_the_moving_O_xyz": "O 0.00 0.00 0.00; Zn 0.33 0.61 -1.70; Zn 0.83 -0.85 1.54; In -1.59 1.06 1.12; Zn -1.88 -1.42 -1.24; O -0.40 0.23 2.66; O -2.71 -0.43 0.08; O -0.86 -0.65 -2.69; O 2.61 -0.21 2.13; O 1.90 2.73 0.63; O 1.57 1.85 -2.37; Zn 2.17 -2.29 -1.29", "imaginary_wavenumber_cm⁻¹": 80}, "end": {"metals_about_the_emptied_site": "Zn4"}, "end_over_the_start_eV": {"r²SCAN": -0.76, "HSE06": -0.81, "DD-PBE0": -0.83, "HISS": -0.98, "HSE06, relaxed": -0.79}, "barrier_eV": {"r²SCAN": 0.81, "HSE06": 0.81, "DD-PBE0": 0.81, "HISS": 0.8, "HSE06, relaxed": 0.81}, "barrier's_range_across_methods": {"eV": 0.01, "percent_of_their_mean": 1}, "zero-point_change_eV": -0.01, "rates": {"100 °C": {"prefactor_THz": 4.9, "log10_of_the_rate_per_second": {"r²SCAN": 1.7, "HSE06": 1.8, "DD-PBE0": 1.8, "HISS": 1.8, "HSE06, relaxed": 1.7}, "range_in_decades": 0.1}, "250 °C": {"prefactor_THz": 5.1, "log10_of_the_rate_per_second": {"r²SCAN": 4.9, "HSE06": 4.9, "DD-PBE0": 4.9, "HISS": 5.0, "HSE06, relaxed": 4.9}, "range_in_decades": 0.1}, "400 °C": {"prefactor_THz": 5.2, "log10_of_the_rate_per_second": {"r²SCAN": 6.6, "HSE06": 6.7, "DD-PBE0": 6.7, "HISS": 6.7, "HSE06, relaxed": 6.6}, "range_in_decades": 0.1}}}, {"hop": "the vacancy moves", "saddles_on_the_way": 2, "film's_change": {"furthest_move": "O by 3.25 Å", "move_over_0.5_Å": "2 O and 1 In", "bonds_broken": "2 In–O, 1 Ga–O and 2 Zn–O", "bonds_made": "1 In–O and 2 Zn–O"}, "saddle": {"its_unstable_mode_moves_most": "O", "moving_O's_metals": "Zn at 1.94 Å (4 O), In at 2.06 Å (5 O), In at 2.35 Å (5 O), Zn at 2.37 Å (4 O)", "atoms_within_3.5_Å_of_the_moving_O_xyz": "O 0.00 0.00 0.00; Zn 1.68 -0.36 -0.90; In -0.53 0.56 1.91; In -0.69 2.00 -1.01; Zn 0.13 -2.35 -0.29; O -1.97 1.59 0.59; O 0.51 -1.62 -2.11; O 1.97 -1.96 0.24; In -2.76 -0.22 -0.44; O -1.79 0.56 -2.15; O 0.93 -0.56 3.05", "imaginary_wavenumber_cm⁻¹": 95}, "end": {"metals_about_the_emptied_site": "In2GaZn"}, "end_over_the_start_eV": {"r²SCAN": 0.34, "HSE06": 0.35, "DD-PBE0": 0.34, "HISS": 0.33, "HSE06, relaxed": 0.34}, "barrier_eV": {"r²SCAN": 1.03, "HSE06": 1.05, "DD-PBE0": 1.05, "HISS": 1.09, "HSE06, relaxed": 1.05}, "barrier's_range_across_methods": {"eV": 0.06, "percent_of_their_mean": 6}, "zero-point_change_eV": -0.01, "rates": {"100 °C": {"prefactor_THz": 18.0, "log10_of_the_rate_per_second": {"r²SCAN": -0.6, "HSE06": -0.9, "DD-PBE0": -0.9, "HISS": -1.4, "HSE06, relaxed": -1.0}, "range_in_decades": 0.8}, "250 °C": {"prefactor_THz": 19.0, "log10_of_the_rate_per_second": {"r²SCAN": 3.4, "HSE06": 3.1, "DD-PBE0": 3.2, "HISS": 2.8, "HSE06, relaxed": 3.1}, "range_in_decades": 0.6}, "400 °C": {"prefactor_THz": 19.0, "log10_of_the_rate_per_second": {"r²SCAN": 5.6, "HSE06": 5.4, "DD-PBE0": 5.4, "HISS": 5.1, "HSE06, relaxed": 5.4}, "range_in_decades": 0.4}}}, {"hop": "the vacancy moves", "saddles_on_the_way": 1, "film's_change": {"furthest_move": "O by 1.66 Å", "move_over_0.5_Å": "5 O, 1 Ga and 1 Zn", "bonds_broken": "1 In–O, 1 Ga–O and 3 Zn–O", "bonds_made": "1 Ga–O and 3 Zn–O"}, "saddle": {"its_unstable_mode_moves_most": "O", "moving_O's_metals": "Zn at 1.97 Å (4 O), In at 2.15 Å (6 O), In at 2.23 Å (6 O), Zn at 2.35 Å (4 O)", "atoms_within_3.5_Å_of_the_moving_O_xyz": "O 0.00 0.00 0.00; Zn -0.06 0.35 1.93; In 1.00 -1.88 -0.30; In -0.01 2.20 -0.40; Zn -1.08 0.01 -2.08; Ga -2.52 -0.24 0.39; O -2.11 1.51 -0.16; O -0.33 -1.75 -2.04; O 0.01 2.28 1.78; O 0.38 -2.43 1.75; O -2.10 -0.39 2.19; O 2.81 -1.05 0.62; O -0.07 1.57 -2.68; O 2.24 2.43 -0.39; O -2.85 -1.54 -0.90; Zn 3.35 0.75 0.17", "imaginary_wavenumber_cm⁻¹": 59}, "end": {"metals_about_the_emptied_site": "In2Zn2"}, "end_over_the_start_eV": {"r²SCAN": 0.77, "HSE06": 0.77, "DD-PBE0": 0.77, "HISS": 0.78, "HSE06, relaxed": 0.72}, "barrier_eV": {"r²SCAN": 1.06, "HSE06": 1.0, "DD-PBE0": 1.0, "HISS": 1.03, "HSE06, relaxed": 1.01}, "barrier's_range_across_methods": {"eV": 0.07, "percent_of_their_mean": 6}, "zero-point_change_eV": 0.03, "rates": {"100 °C": {"prefactor_THz": 0.05, "log10_of_the_rate_per_second": {"r²SCAN": -3.7, "HSE06": -2.8, "DD-PBE0": -2.8, "HISS": -3.2, "HSE06, relaxed": -3.0}, "range_in_decades": 0.9}, "250 °C": {"prefactor_THz": 0.053, "log10_of_the_rate_per_second": {"r²SCAN": 0.5, "HSE06": 1.1, "DD-PBE0": 1.1, "HISS": 0.8, "HSE06, relaxed": 1.0}, "range_in_decades": 0.6}, "400 °C": {"prefactor_THz": 0.054, "log10_of_the_rate_per_second": {"r²SCAN": 2.8, "HSE06": 3.3, "DD-PBE0": 3.2, "HISS": 3.0, "HSE06, relaxed": 3.1}, "range_in_decades": 0.5}}}, {"hop": "the vacancy moves", "saddles_on_the_way": 1, "film's_change": {"furthest_move": "O by 2.36 Å", "move_over_0.5_Å": "8 O, 1 Ga, 4 Zn and 1 In", "bonds_broken": "1 In–O, 1 Ga–O and 4 Zn–O", "bonds_made": "1 Ga–O and 6 Zn–O"}, "saddle": {"its_unstable_mode_moves_most": "O", "moving_O's_metals": "Ga at 1.76 Å (3 O), Zn at 1.83 Å (3 O)", "atoms_within_3.5_Å_of_the_moving_O_xyz": "O 0.00 0.00 0.00; Ga 1.30 0.84 0.84; Zn -0.46 -1.77 -0.03; O 1.42 2.49 0.10; In -0.49 2.84 -0.76; O -1.90 1.71 -1.76; O 2.05 0.78 2.42; Zn -1.31 1.86 2.39; O -0.25 -3.20 1.25; Zn 2.20 0.89 -2.54; O -1.70 -2.84 -1.06; O -2.08 2.67 0.84", "imaginary_wavenumber_cm⁻¹": 62}, "end": {"metals_about_the_emptied_site": "GaZn3"}, "end_over_the_start_eV": {"r²SCAN": 0.43, "HSE06": 0.41, "DD-PBE0": 0.4, "HISS": 0.32, "HSE06, relaxed": 0.42}, "barrier_eV": {"r²SCAN": 1.1, "HSE06": 1.08, "DD-PBE0": 1.08, "HISS": 1.03, "HSE06, relaxed": 1.09}, "barrier's_range_across_methods": {"eV": 0.07, "percent_of_their_mean": 6}, "zero-point_change_eV": 0.02, "rates": {"100 °C": {"prefactor_THz": 0.58, "log10_of_the_rate_per_second": {"r²SCAN": -3.1, "HSE06": -2.9, "DD-PBE0": -2.8, "HISS": -2.2, "HSE06, relaxed": -3.0}, "range_in_decades": 0.9}, "250 °C": {"prefactor_THz": 0.67, "log10_of_the_rate_per_second": {"r²SCAN": 1.2, "HSE06": 1.4, "DD-PBE0": 1.4, "HISS": 1.9, "HSE06, relaxed": 1.3}, "range_in_decades": 0.7}, "400 °C": {"prefactor_THz": 0.71, "log10_of_the_rate_per_second": {"r²SCAN": 3.6, "HSE06": 3.7, "DD-PBE0": 3.8, "HISS": 4.1, "HSE06, relaxed": 3.7}, "range_in_decades": 0.5}}}]}, {"charge": "0", "start": {"vacant_O_site_in_the_perfect_film": {"its_metals_(and_how_many_O_each_has)": "Ga at 1.90 Å (4 O), Zn at 2.00 Å (4 O), Zn at 2.08 Å (4 O), In at 2.35 Å (6 O)", "Bader_charge_e": -1.32, "electron's_potential_energy_over_the_mean_at_O_eV": -0.21}, "trapped_electrons": {"of_the_highest_filled_level": "Ga with 3 O has 19% (and gains 0.65 e), Zn with 3 O has 17% (and gains 0.41 e)", "closest_of_those_metals": "Ga–Zn at 2.42 Å, against 2.88 in the perfect film"}}, "search": "13 relaxations at neighbouring places, 16 NEBs and 16 saddles", "ionising": "It can give electrons to the conduction band. In r²SCAN the lowest such way found has its top 0.15 eV over the start. That is only an upper bound, and has no rate, since the band lies well over its true edge at this k-point.", "hops": "None with a converged saddle and its electrons trapped all the way was found within about 3.5 eV, which doesn't show that there is none.", "notes": ["Its first way out only rearranged the O about it, while its electrons stayed on the same two metals. The search went on past such minima, and counted them as its own site."]}], "note_on_the_runs": "A run of rough relaxations has up to four, with the time of all and the steps of the longest.", "run_times": ["rough r²SCAN relaxations of a search, in our DFT code, 7 runs (167 atoms): 56 to 526 s each on 8 vCPUs (AMD EPYC).", "rough r²SCAN bands, with their saddles and descents, in our DFT code, 37 runs (167 atoms): 157 to 1,699 s each on 8 vCPUs (AMD EPYC, Intel Xeon).", "r²SCAN saddle search and single point, in our DFT code, 5 runs (167 atoms): 243 to 376 s each on 8 vCPUs (AMD EPYC, Intel Xeon).", "single points in HSE06, DD-PBE0, HISS, with the search for lower states, in our DFT code, 3 runs (167 atoms): 43 to 85 s each on one H100.", "HSE06 saddle search and single point, in our DFT code (167 atoms): 31 s on one H100.", "r²SCAN relaxation and single point, in our DFT code, 4 runs (167 atoms): 210 to 345 s each on 8 vCPUs (AMD EPYC, Intel Xeon).", "HSE06 relaxation and single point, in our DFT code (167 atoms): 23 s on one H100.", "the whole cell's rough r²SCAN force constants, by finite differences, in our DFT code, 4 runs (167 atoms): 168 to 207 s each on one H200.", "the whole cell's rough r²SCAN force constants, by finite differences, in our DFT code, 2 runs (167 atoms): 200 to 204 s each on one H100.", "single points in HSE06, DD-PBE0, HISS, with the search for lower states, in our DFT code, 5 runs (167 atoms): 37 to 56 s each on one H200.", "HSE06 saddle search and single point, in our DFT code, 3 runs (167 atoms): 28 to 37 s each on one H200.", "HSE06 relaxation and single point, in our DFT code, 3 runs (167 atoms): 21 to 28 s each on one H200.", "rough r²SCAN bands, with their saddles and descents, in our DFT code, 5 runs (167 atoms): 14 to 38 s each on one H100.", "single points in r²SCAN, HSE06, DD-PBE0, HISS, with the search for lower states, in our DFT code, 2 runs (167 atoms): 41 s each on one H100."]}